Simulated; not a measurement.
{"formula": "Rb3H3As2O8", "space_group": "P1", "property": "effective masses", "method": {"name": "r²SCAN without spin–orbit coupling or phonons, as the bare bands' conductivity masses, averaged over each edge's carriers at 300 K", "program": "The DFT code and BoltzTraP2 26.3.1", "known_error": "We have no test on bands as narrow as its holes', whose masses depend strongly on the functional, and whose real carriers often hop as small polarons, while in our tests the electrons' masses of 12 semiconductors were 8% off HSE06's."}, "notes": ["A carrier's mass is the harmonic mean over directions.", "The distance to the next band is the least at one k-point, among the states within 0.1 eV of the edge.", "A density-of-states mass gives the effective density of states at 300 K, and can lie under the conductivity mass where a band isn't parabolic.", "Values are capped at 50 mₑ. A heavier mass is only rough, and the interpolation's noise can make it far too light.", "The remaining notes are on the crystal's structure and ground state.", "The gap in r²SCAN is typically 20 to 30% too narrow, by our tests."], "structure": {"cell": {"a": 6.185, "b": 6.317, "c": 7.747, "alpha": 72.34, "beta": 90.75, "gamma": 60.29}, "sites": [["Rb", "1a", 0, 0, 0], ["Rb", "1a", 0.2175, 0.542, 0.6271], ["Rb", "1a", 0.4431, 0.0767, 0.2543], ["H", "1a", 0.4926, 0.5406, 0.0724], ["H", "1a", 0.7411, 0.5027, 0.6222], ["H", "1a", 0.9418, 0.5463, 0.1636], ["As", "1a", 0.6415, 0.7398, 0.8538], ["As", "1a", 0.7967, 0.3481, 0.3839], ["O", "1a", 0.4809, 0.0169, 0.8928], ["O", "1a", 0.4884, 0.5299, 0.2843], ["O", "1a", 0.5006, 0.5528, 0.9403], ["O", "1a", 0.6279, 0.7599, 0.6324], ["O", "1a", 0.8258, 0.3152, 0.6139], ["O", "1a", 0.9382, 0.5303, 0.301], ["O", "1a", 0.947, 0.5553, 0.9688], ["O", "1a", 0.9558, 0.064, 0.357]], "relaxed_in": "r²SCAN", "starting_structure": "a guess, made by putting other elements into another crystal's structure, and relaxing or resizing it with learned potentials"}, "values": {"electron_mass_mₑ": 0.51, "electron_masses_by_direction_mₑ": {"at 10° from c": 0.49, "at 14° from the normal to the ac plane": 0.51, "at 13° from a": 0.53}, "electron_density_of_states_mass_mₑ": 0.5, "effective_density_of_conduction_states_at_300_K_per_cm3": 8.8e+18, "conduction_bottom_at": "Γ", "distance_to_the_next_conduction_band_eV": 1.7, "hole_mass_mₑ": 18, "hole_masses_by_direction_mₑ": {"at 9° from [1−10]": 8.0, "at 10° from [110]": 24, "normal to the ab plane": "over 50"}, "hole_density_of_states_mass_mₑ": 12, "effective_density_of_valence_states_at_300_K_per_cm3": 1.1e+21, "valence_top_at": "Γ", "distance_to_the_next_valence_band_eV": 0.14}, "ground_state": {"method": "r²SCAN", "program": "dft", "energy_above_hull_meV_per_atom": 0, "magnetic_order": "none"}, "notes_on_the_results": {"notes": ["Holes, whose edge lies at Γ: 7.97 mₑ at 9° from [1−10], 24.5 at 10° from [110] and 220 normal to the ab plane, with a harmonic mean of 17.6. Their density-of-states mass, with all bands and valleys, is 12.3 mₑ. At the edge's own wavevector, the next band lies 0.21 eV lower. Among the states within 0.1 eV of the edge, that vertical distance falls to about 0.14 eV."]}, "run_times": {"this_property": ["r²SCAN single point with band energies, 5 runs (16 atoms, 48 k-points): from 12 s (bands at 123 k-points) to 29 s (bands at 253 k-points) on 16 vCPUs, summing to 85 s.", "BoltzTraP2, band interpolation and Boltzmann transport (16 atoms, 5 bands, 508 irreducible k-points): 8 s on 4 vCPUs (Intel Xeon).", "Together these used 23 vCPU-minutes."]}}